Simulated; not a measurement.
{"formula": "Nb3O7F", "space_group": "Cm", "property": "Bader charges", "method": {"name": "r²SCAN, with Bader's analysis of the density", "program": "our DFT code", "known_error": "In our tests on over 100 crystals, our DFT code's and VASP's mean charges of an element differed by 0.01 e in the median, and by about 0.3 e at most, in perchlorates, where our DFT code's match a calculation with all the electrons."}, "notes": ["Sites are numbered by element in the order of the structure's list, and are given only where an element's atoms differ by 0.05 e or more.", "A Bader charge is not an oxidation state: in a salt it's usually smaller, and in an alloy it also counts how the atoms share the space.", "Our own script averages the atoms' charges, and gives any maximum of the density on a bond between two like atoms of a non-metal or metalloid to those atoms.", "The remaining notes are on the crystal's structure and ground state.", "The gap in r²SCAN is typically 20 to 30% too narrow, by our tests."], "values": {"mean_charges_e": {"Nb": 2.91, "O": -1.14, "F": -0.74}, "charges_of_unlike_sites_e": {"O1": -1.08, "O2": -1.07, "O3": -1.07, "O4": -1.2, "O5": -1.19}, "mean_basin_volumes_Å3": {"Nb": 9.0, "O": 13.6, "F": 13.1}}, "structure": {"cell": {"a": 10.667, "b": 6.418, "c": 3.943, "beta": 90.16}, "sites": [["Nb", "2a", 0, 0, 0], ["Nb", "2a", 0.3019, 0, 0.1137], ["Nb", "2a", 0.6045, 0, 0.0911], ["O", "2a", 0.302, 0, 0.5639], ["O", "2a", 0.6134, 0, 0.5434], ["O", "2a", 0.9913, 0, 0.5493], ["O", "4b", 0.1569, 0.192, 0.0439], ["O", "4b", 0.4475, 0.1922, 0.0556], ["F", "2a", 0.8024, 0, 0.0476]], "relaxed_in": "r²SCAN", "starting_structure": "a guess, made by putting other elements into another crystal's structure, and relaxing or resizing it with learned potentials"}, "ground_state": {"method": "r²SCAN", "program": "our DFT code", "energy_above_hull_meV_per_atom": 1, "magnetic_order": "none"}, "run_times": {"this_property": ["Our DFT code, r²SCAN single point with Bader charges (11 atoms, 288 k-points): 32 s on 4 vCPUs (AMD EPYC)."]}}